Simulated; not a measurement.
{"property": "segregation of a dopant, solute or vacancy to a planar fault", "host": "Nb", "host_structure": "bcc", "fault": "top of the slip by 1/2[1 -1 1] on (1 1 0)", "guest": "Pt on a site of Nb", "series": ["Guests on sites of Nb at the top of the slip by 1/2[1 -1 1] on (1 1 0) in bcc Nb"], "definition": "A segregation energy is that of the cell with the guest at a site, less that with it at the reference, 10.6 Å from the fault's middle. A negative one means that the fault binds the guest. The crystal has slipped by 0.50 of the vector, where its energy is highest, so a negative one lowers the barrier to slip.", "method": "r²SCAN, with plane waves and PAW, in a fixed periodic cell of 108 sites, in which the faults lie 21 Å apart and the guest 9.3 Å from its images. The learned potential PET-MAD, which knows no charge, relaxed 15 starts, with the guest or its neighbours pushed off each site. r²SCAN relaxed every atom, from each ideal site, keeping each start's symmetry, with each atomic plane's centre held sideways. The plane waves faded out smoothly about a cutoff of 570 eV, with Gaussian smearing of 0.2 eV, and energies are taken to zero width. It was relaxed on 4×3×1 k-points, and its energy is on 7×6×2 (generalised). The DFT code's search for lower electronic states ran on each final structure, on the coarser mesh, and included magnetic ones. PBEsol and RPBE repeated the main sites as single points on r²SCAN's structures, at 330 and 330 eV. The structures were scaled by 0.991 for PBEsol and 1.008 for RPBE, which brings the pure host to that functional's own volume. There is no spin–orbit coupling, and no vibration or temperature. Neighbours are listed out to 3.49 Å, or to 1.22 times the nearest one's distance if that is more.", "known_errors": "These segregation energies haven't been checked against measurements. Wider or longer cells, or denser k-meshes, moved the energies of ten substitutional solutes in nonmagnetic elemental metals by 0.005 eV (5%) on average, and at most by 0.02. Larger cells weren't tried in compounds. A search with three times the starts and no symmetry changed one of 13 cases drawn at random, none of them an interstitial, by over 0.01 eV. That was Ni in TiN, by 0.06, which can leave its site in several directions. A metal's expansion is an estimate, corrected by the finer mesh's stress and a guessed stiffness, and can differ by 0.05 Å from its relaxed structure's.", "segregation_energy_on_the_site_nearest_the_fault's_middle_eV": {"r2SCAN": 0.276, "PBEsol": 0.296, "RPBE": 0.242}, "agreement": "The methods agree on the sign. They span 0.054, or 20% of their mean size.", "lowest_site_near_the_fault": {"height_ang": -5.91, "segregation_energy_eV": {"r2SCAN": 0.049, "PBEsol": 0.056, "RPBE": 0.048}}, "sites": [{"height_ang": -1.25, "segregation_energy_eV": {"r2SCAN": 0.276, "PBEsol": 0.296, "RPBE": 0.242}, "r2SCAN": {"without_the_guest": {"neighbours_ang": "4 Nb at 2.861, 2 Nb at 2.868, 2 Nb at 2.882, 2 Nb at 3.304, 2 Nb at 3.310", "bader_charge_e": -0.02}, "neighbours_ang": "2 Nb at 2.758, 2 Nb at 2.774, 2 Nb at 2.893, 2 Nb at 2.906, 2 Nb at 3.218, 2 Nb at 3.276", "move_off_the_site_ang": 0.17, "bader_charge_e": -1.85, "segregation_on_the_coarser_mesh_eV": 0.262}}, {"height_ang": -3.6, "segregation_energy_eV": {"r2SCAN": 0.239, "PBEsol": 0.238, "RPBE": 0.213}, "r2SCAN": {"without_the_guest": {"neighbours_ang": "2 Nb at 2.846, 4 Nb at 2.861, 2 Nb at 2.868, 2 Nb at 3.291, 2 Nb at 3.304, 2 Nb at 3.310", "bader_charge_e": 0.02}, "neighbours_ang": "2 Nb at 2.845, 2 Nb at 2.851, 1 Nb at 2.861, 1 Nb at 2.868, 1 Nb at 2.880, 1 Nb at 2.885, 2 Nb at 3.262, 3 Nb at 3.292, 1 Nb at 3.296", "move_off_the_site_ang": 0.02, "bader_charge_e": -1.85, "segregation_on_the_coarser_mesh_eV": 0.231}}, {"height_ang": -5.91, "segregation_energy_eV": {"r2SCAN": 0.049, "PBEsol": 0.056, "RPBE": 0.048}, "r2SCAN": {"without_the_guest": {"neighbours_ang": "2 Nb at 2.846, 6 Nb at 2.862, 2 Nb at 3.291, 4 Nb at 3.305", "bader_charge_e": 0.01}, "neighbours_ang": "5 Nb at 2.853, 2 Nb at 2.861, 1 Nb at 2.866, 2 Nb at 3.278, 2 Nb at 3.282, 2 Nb at 3.295", "move_off_the_site_ang": 0.01, "bader_charge_e": -1.88, "segregation_on_the_coarser_mesh_eV": 0.043}}, {"height_ang": -8.25, "segregation_energy_eV": {"r2SCAN": 0.004}, "r2SCAN": {"without_the_guest": {"neighbours_ang": "8 Nb at 2.862, 6 Nb at 3.305", "bader_charge_e": 0.0}, "neighbours_ang": "5 Nb at 2.859, 3 Nb at 2.862, 4 Nb at 3.287, 2 Nb at 3.292", "move_off_the_site_ang": 0.0, "bader_charge_e": -1.88, "segregation_on_the_coarser_mesh_eV": 0.002}}, {"height_ang": -10.59, "role": "the reference", "stands_at_eV": 0.0, "r2SCAN": {"without_the_guest": {"neighbours_ang": "8 Nb at 2.861, 6 Nb at 3.304", "bader_charge_e": 0.0}, "neighbours_ang": "4 Nb at 2.857, 4 Nb at 2.861, 4 Nb at 3.286, 2 Nb at 3.292", "move_off_the_site_ang": 0.0, "bader_charge_e": -1.88}}], "change_in_the_fault's_energy_for_each_percent_of_those_sites_mJ_per_m2": {"about": "It's an estimate for dilute guests spread at random, with no segregation. One part sums the energies on the 6 atomic planes of Nb nearest the fault, and is uncertain by about 0.6, from the reference alone. The other is from the fault's own stress, as each per cent changes the lattice by −0.085%, taken as alike along all axes.", "r2SCAN": 21.8, "its_parts": {"from_the_sites": 23.5, "from_the_lattice": -1.6}}, "relaxation_volume_at_the_reference_from_the_cell's_pressure_r2SCAN_ang3": -4.6, "clean_fault_r2SCAN": {"energy_mJ_per_m2": 670, "expansion_along_the_normal_ang": 0.15, "volume_for_each_site_ang3": 18.16}, "perfect_crystal_r2SCAN": {"space_group": "Im-3m (229)", "unstrained_cell_to_which_the_indices_refer": {"a_ang": 3.304, "b_ang": 3.304, "c_ang": 3.304, "alpha": 90.0, "beta": 90.0, "gamma": 90.0}, "bulk_modulus_at_fixed_shape_and_sites_GPa": 174}, "structures_r2SCAN": {"about": "The atoms are those nearest the guest, in Å from it, with z along the fault's normal.", "cell_ang": [[7.629, -5.395, 0.0], [1.907, 10.79, 0.0], [-1.431, 0.0, 21.181]], "at_a_height_of_-1.25_ang": ["Pt 0.000 0.000 0.000", "Nb -0.985 -1.341 -2.198", "Nb 0.979 1.343 -2.201", "Nb 0.909 -2.612 0.192", "Nb -0.913 2.614 0.195", "Nb 2.890 -0.019 0.127", "Nb -2.891 0.010 0.130", "Nb -1.373 -0.017 2.560", "Nb 1.374 0.017 2.562", "Nb 1.924 -1.361 -2.192", "Nb -1.921 1.357 -2.195", "Nb 1.900 2.661 0.190", "Nb -1.908 -2.656 0.188", "Nb 0.464 2.758 2.707", "Nb -0.473 -2.769 2.705", "Nb 2.373 -2.713 2.639", "Nb -2.383 2.721 2.640", "Nb 0.000 -0.001 -4.503", "Nb -0.015 -4.028 -2.140", "Nb 0.002 4.033 -2.144", "Nb 3.830 1.344 -2.156", "Nb -3.842 -1.342 -2.153", "Nb -3.814 2.693 0.159", "Nb -4.244 -0.011 2.660", "Nb -3.331 -2.700 2.683", "Nb 3.327 2.707 2.686", "Nb 0.474 -1.336 4.976", "Nb -0.488 1.339 4.976"], "at_the_reference": ["Pt 0.000 0.000 0.000", "Nb 0.954 1.348 -2.329", "Nb -0.954 -1.348 2.329", "Nb 0.957 1.348 2.332", "Nb -0.957 -1.348 -2.332", "Nb -0.952 2.698 0.000", "Nb 0.952 -2.698 0.000", "Nb 2.863 0.001 0.000", "Nb -2.863 -0.001 0.000", "Nb -1.899 1.344 2.319", "Nb 1.899 -1.344 -2.319", "Nb -1.901 1.344 -2.321", "Nb 1.901 -1.344 2.321", "Nb 1.901 2.687 0.000", "Nb -1.901 -2.687 0.000", "Nb 0.001 0.000 -4.661", "Nb -0.001 0.000 4.661", "Nb -0.003 4.041 2.325", "Nb -0.002 4.040 -2.326", "Nb 0.002 -4.040 2.326", "Nb 0.003 -4.041 -2.325", "Nb 3.811 1.345 2.325", "Nb 3.812 1.345 -2.324", "Nb -3.812 -1.345 2.324", "Nb -3.811 -1.345 -2.325", "Nb 3.815 -2.697 0.000"]}, "run_times": ["r²SCAN relaxation of the perfect crystal, in the DFT code (1 atoms): 10 s on 8 vCPUs (AMD EPYC).", "r²SCAN single points of the perfect crystal, in the DFT code (9 atoms): 92 s on 8 vCPUs (AMD EPYC).", "r²SCAN relaxations and single points along a slip, in the DFT code (9 atoms): 544 s on 16 vCPUs (AMD EPYC).", "a search of a guest's sites and forms on the learned potential PET-MAD (108 atoms): 40 s on 16 vCPUs (Intel Xeon).", "r²SCAN runs of the wide cell without a guest, in the DFT code, 2 runs (108 atoms): 439 to 1,042 s each on 16 vCPUs (AMD EPYC, Intel Xeon).", "r²SCAN relaxation and single point of a guest at one site, in the DFT code, 5 runs (108 atoms): 2,040 to 6,133 s each on 16 vCPUs (AMD EPYC, AMD EPYC 9755, Intel Xeon).", "PBEsol search for the perfect crystal's volume, in the DFT code (1 atoms): 4 s on 8 vCPUs (AMD EPYC).", "PBEsol single points on r²SCAN's structures, in the DFT code, 4 runs (108 atoms): 562 to 1,445 s each on 16 vCPUs (Intel Xeon, Intel Xeon 6975P-C).", "RPBE search for the perfect crystal's volume, in the DFT code (1 atoms): 4 s on 8 vCPUs (AMD EPYC).", "RPBE single points on r²SCAN's structures, in the DFT code, 4 runs (108 atoms): 694 to 817 s each on 16 vCPUs (AMD EPYC 9755, Intel Xeon)."]}